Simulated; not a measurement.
{"property": "cleavage", "host": "BeO", "host_structure": "wurtzite", "plane": "(0 0 0 1)", "series": ["The cleavage of wurtzite BeO", "The cleavage of wurtzite crystals on (0 0 0 1)"], "definition": "The work of separation is the energy to part the crystal at a cut, per unit area, and so is the sum of the two new faces' energies. The rigid one moves the two sides apart with no atom relaxed, and the traction is its slope with the opening. The cut is the one with the lowest relaxed work that was found in the plane's own cell, and the lowest work also counts any wider cell that was searched. Griffith's toughness is the stress intensity at which a sharp mode-I crack on this plane releases the lowest work, by anisotropic elasticity in plane strain. It is given as a range over the directions of the crack's front. It leaves out lattice trapping and plastic flow, so a ductile metal's real toughness is far higher. The z axis is the plane's normal, so a slab's upper face is (0 0 0 1).", "method": "r²SCAN in VASP 6.6.1 (a patched build), on 20 atoms that are 21.9 Å thick, in a cell of 2.69 × 2.69 Å at 60°, with about 12.5 Å of vacuum once they're apart. The learned potential PET-MAD ranked 3 cuts of the plane's own cell, and searched the lowest for other forms, in 62 relaxations from shakes and bursts of heat. It searched 1 doubled cell and the 2×2 one likewise, for reconstructions and stepped cuts, in 3528 more. r²SCAN then relaxed the starts that are listed, and every value and structure here is DFT's. No atom was added or removed, and a reconstruction of a longer period would be missed. Forms in which N or O pairs as in a molecule were left out, where there was any other. Proposed forms in which a layer peels off were left out, since in a metastable crystal they begin another phase. So were clean faces on which the search's heat or hard shakes had put an atom on another element's site, or sunk one metal below another, which takes diffusion. The slab's middle, with 4 of its atoms, was held as in the crystal. The rest was relaxed on 75 k-points, and the energy is on 192 k-points, with Gaussian smearing of 0.1 eV and, where its faces differ, a dipole correction. A relaxation had that only if the slab has a gap and its two vacuum levels differ by over 1 eV. The closed cell has the same points in the plane, and its cut was opened by lengthening its third vector, with fewer points along that as it opens. All values are from plane waves to 600 eV and the PAW datasets Be and O_GW_new. Stresses were corrected for the basis's Pulay stress. Moments, parallel on each face, were tried on the atoms that lose bonds, in the rigid cut and in any low slab with a gap under 0.6 eV. A magnetic state is given if it's over 4 meV lower, so where moments are just setting in, a traction can be too high by a few per cent of the peak. PBEsol and r²SCAN+rVV10 repeated the key energies, and the traction at r²SCAN's peak, as single points on its structures, strained to their own lattices, but for r²SCAN+rVV10, which is on r²SCAN's. HSE06 repeated the relaxed work on the unstrained structures and 36 k-points, with r²SCAN's change to the finer mesh added. The other functionals had the starting moments of r²SCAN's magnetic states, and tried no others. Bader's charges are from critic2. Neighbours are listed out to 2.01 Å, or to 1.22 times the nearest one's distance if that is more, and gaps are those on the k-mesh. There is no spin–orbit coupling, zero-point motion or temperature.", "known_errors": "On the cases calculated so far, the main method missed its check against published measurements, most of them taken from abstracts or at second hand: Griffith's toughness was off by 31% (0.18 MPa√m) at the median of 37 measured planes of brittle crystals, and too low in 25, and the order was right in 92% of the pairs whose measurements differ by over 30%. The plane of lowest toughness was one that is seen to cleave most readily in 36 of 47 crystals. In a sample of planes, a finer k-mesh or a thicker slab moved the work by under 1%, but by 3% where a face reconstructs deeply. Single points in a second code, our DFT code, on the same structures gave most works within 2%, and all within about 4%. With dispersion a slab still attracts its images: twice the vacuum raised such functionals' works by up to 0.013 J/m², which is 3% of a layered crystal's. A harder search of the wider cells was then added wherever a wider form competes, except in metallic elements, but such a plane may have a still lower one. The traction is that of the cut of the lowest rigid work, and on the learned potential another cut's peak is over 10% lower in 4% of planes.", "doubts": ["Some of these results are doubtful; see the notes after them."], "rigid_work_of_separation_J_per_m2": {"r2SCAN": 9.83, "PBEsol": 9.32, "r2SCAN+rVV10": 10.21}, "relaxed_work_of_separation_J_per_m2": {"r2SCAN": 9.01, "PBEsol": 8.59, "r2SCAN+rVV10": 9.4, "HSE06": 9.39}, "relaxed_work_of_separation_in_a_wider_cell_J_per_m2": {"r2SCAN": 4.38, "PBEsol": 4.29, "r2SCAN+rVV10": 4.82, "HSE06": 4.16}, "agreement_on_the_lowest_work": "The methods span 0.66 J/m², or 15% of their mean size.", "peak_traction_GPa": {"r2SCAN": 57.9, "PBEsol": 55.6, "r2SCAN+rVV10": 58.9}, "agreement_on_the_traction": "The methods span 3.3 GPa, or 6% of their mean size.", "opening_at_the_peak_r2SCAN_ang": 0.6, "Griffith_toughness_r2SCAN_MPa_sqrt_m": [1.37, 1.37], "stiffness_along_the_normal_r2SCAN_GPa": 491, "cut": {"bonds_broken_in_the_cell": "1 Be–O of 1.65 Å", "outermost_atoms": "1 Be on the upper face and 1 O on the lower", "gap_between_its_atomic_planes_ang": 1.65, "bonds_broken_per_nm2": 15.9, "rigid_work_per_broken_bond_r2SCAN_eV": 3.86}, "perfect_crystal_r2SCAN": {"space_group": "P6_3mc (186)", "conventional_cell_to_which_the_indices_refer": {"a_ang": 2.694, "c_ang": 4.376, "gamma": 120.0}, "gap_eV": 8.53, "atoms": [{"element": "O", "neighbours_ang": "4 Be at 1.647", "bader_charge_e": -1.74}, {"element": "Be", "neighbours_ang": "4 O at 1.647", "bader_charge_e": 1.74}]}, "rigid_opening_r2SCAN": {"columns": ["opening_ang", "energy_J_per_m2", "traction_GPa", "gap_eV", "largest_moment_muB"], "rows": ["0 | 0.0 | -0.04 | 8.53 | –", "0.15 | 0.281 | 33.6 | 8.06 | –", "0.3 | 0.921 | 49.7 | 7.18 | –", "0.45 | 1.723 | 56.3 | 6.14 | –", "0.6 | 2.583 | 57.9 | 5.05 | –", "0.8 | 3.729 | 56.2 | 3.66 | –", "1.05 | 5.073 | 51.0 | 2.18 | –", "1.4 | 6.687 | 41.0 | 0.68 | –", "1.9 | 8.295 | 22.3 | 0.0 | –", "2.6 | 9.213 | 6.46 | 0.0 | 0.28", "3.6 | 9.537 | 1.61 | 0.0 | 0.32", "apart | 9.835 | – | 0.0 | 0.37"]}, "starts_on_the_coarser_mesh_r2SCAN": [{"start": "the rigid cut", "work_J_per_m2": 9.23}, {"start": "a trial of moments", "work_J_per_m2": 9.01, "ended": "as the one given"}, {"start": "a shake of the best", "work_J_per_m2": 9.01}, {"start": "the potential's lowest", "cells": 4, "cut": "another, which is stepped", "work_J_per_m2": 4.38, "ended": "as the one given"}, {"start": "the potential's lowest", "cells": 4, "cut": "another, which is stepped", "work_J_per_m2": 5.49}, {"start": "the potential's lowest", "cells": 2, "work_J_per_m2": 9.16}, {"start": "a trial of moments", "cells": 2, "work_J_per_m2": 8.9}, {"start": "a shake of the best", "cells": 4, "cut": "another, which is stepped", "work_J_per_m2": 4.38}], "relaxed_slab_r2SCAN": {"slab_gap_eV": 0.0, "work_function_eV": {"upper_face": 4.3, "lower_face": 7.76}, "moment_muB_per_cell": 0.42, "outermost_atoms_of_the_upper_face": [{"element": "Be", "depth_ang": 0.0, "moved_outwards_ang": 0.01, "moved_sideways_ang": 0.0, "neighbours_ang": "3 O at 1.626", "bader_charge_e": 1.61, "moment_muB": 0.0}, {"element": "O", "depth_ang": 0.47, "moved_outwards_ang": 0.07, "moved_sideways_ang": 0.0, "neighbours_ang": "3 Be at 1.626, 1 Be at 1.728", "bader_charge_e": -1.97, "moment_muB": 0.0}, {"element": "Be", "depth_ang": 2.2, "moved_outwards_ang": 0.0, "moved_sideways_ang": 0.0, "neighbours_ang": "3 O at 1.628, 1 O at 1.728", "bader_charge_e": 1.73, "moment_muB": 0.0}], "outermost_atoms_of_the_lower_face": [{"element": "O", "depth_ang": 0.0, "moved_outwards_ang": -0.09, "moved_sideways_ang": 0.0, "neighbours_ang": "3 Be at 1.588", "bader_charge_e": -1.44, "moment_muB": 0.29}, {"element": "Be", "depth_ang": 0.32, "moved_outwards_ang": 0.13, "moved_sideways_ang": 0.0, "neighbours_ang": "3 O at 1.588, 1 O at 1.799", "bader_charge_e": 1.73, "moment_muB": -0.02}, {"element": "O", "depth_ang": 2.12, "moved_outwards_ang": -0.01, "moved_sideways_ang": 0.0, "neighbours_ang": "3 Be at 1.621, 1 Be at 1.799", "bader_charge_e": -1.67, "moment_muB": 0.07}], "structure": {"cell_ang": [[2.694, 0.0, 0.0], [1.347, 2.333, 0.0], [0.0, 0.0, 32.7]], "atoms_ang": ["O -1.347 -0.778 6.335", "Be -1.347 0.778 6.652", "O -1.347 0.778 8.451", "Be -1.347 -0.778 8.907", "O -1.347 -0.778 10.627", "Be -1.347 0.778 11.104", "O -1.347 0.778 12.816", "Be -1.347 -0.778 13.292", "O -1.347 -0.778 15.002", "Be -1.347 0.778 15.536", "O -1.347 0.778 17.190", "Be -1.347 -0.778 17.724", "O -1.347 -0.778 19.423", "Be -1.347 0.778 19.901", "O -1.347 0.778 21.612", "Be -1.347 -0.778 22.091", "O -1.347 -0.778 23.803", "Be -1.347 0.778 24.283", "O -1.347 0.778 26.011", "Be -1.347 -0.778 26.485"]}}, "slab_in_the_wider_cell_r2SCAN": {"cell": "5.39 × 5.39 Å at 60°", "sort": "a stepped cut, which shares the atoms otherwise between the sides", "slab_gap_eV": 3.59, "ionisation_energy_of_the_highest_filled_level_which_may_be_a_surface_state_eV": {"upper_face": 6.32, "lower_face": 4.44}, "outermost_atoms_of_the_upper_face": [{"element": "O", "depth_ang": 0.0, "neighbours_ang": "3 Be at 1.533", "bader_charge_e": -1.72}, {"element": "Be", "depth_ang": 0.11, "neighbours_ang": "3 O at 1.547", "bader_charge_e": 1.73}, {"element": "O", "depth_ang": 0.29, "neighbours_ang": "1 Be at 1.547, 2 Be at 1.613, 1 Be at 1.767", "bader_charge_e": -1.74}, {"element": "Be", "depth_ang": 0.43, "neighbours_ang": "1 O at 1.533, 2 O at 1.613, 1 O at 1.925", "bader_charge_e": 1.74}, {"element": "Be", "depth_ang": 2.05, "neighbours_ang": "2 O at 1.557, 1 O at 1.613, 1 O at 1.767", "bader_charge_e": 1.73}], "outermost_atoms_of_the_lower_face": [{"element": "Be", "depth_ang": 0.0, "neighbours_ang": "3 O at 1.561", "bader_charge_e": 1.72}, {"element": "O", "depth_ang": 0.54, "neighbours_ang": "1 Be at 1.561, 1 Be at 1.694, 2 Be at 1.709", "bader_charge_e": -1.74}, {"element": "O", "depth_ang": 0.7, "neighbours_ang": "3 Be at 1.527", "bader_charge_e": -1.71}, {"element": "Be", "depth_ang": 0.94, "neighbours_ang": "3 O at 1.694, 1 O at 1.762", "bader_charge_e": 1.76}, {"element": "Be", "depth_ang": 1.2, "neighbours_ang": "1 O at 1.527, 1 O at 1.619, 2 O at 1.709", "bader_charge_e": 1.73}], "structure": {"cell_ang": [[5.388, 0.0, 0.0], [2.694, 4.666, 0.0], [0.0, 0.0, 34.4]], "atoms_ang": ["Be 0.000 0.000 7.302", "Be 0.000 3.110 10.666", "Be 1.357 0.783 10.624", "Be 2.695 3.099 10.624", "O -1.267 0.731 7.846", "O 0.000 3.110 8.003", "O 1.268 0.731 7.846", "O 2.695 3.203 7.846", "Be -1.445 -0.835 8.506", "Be 0.000 1.668 8.506", "Be 1.446 -0.835 8.506", "Be 2.695 1.555 8.239", "O -1.347 -0.778 10.121", "O 0.000 1.555 10.121", "O 1.348 -0.778 10.121", "O 2.695 1.555 10.001", "Be -1.356 0.783 10.624", "Be 0.000 3.110 15.002", "Be 1.348 0.777 15.002", "Be 2.695 3.110 15.002", "O -1.352 0.781 12.274", "O 0.000 3.110 12.292", "O 1.353 0.781 12.274", "O 2.695 3.104 12.274", "Be -1.346 -0.778 12.823", "Be 0.000 1.554 12.823", "Be 1.347 -0.778 12.823", "Be 2.695 1.555 12.826", "O -1.347 -0.778 14.467", "O 0.000 1.555 14.467", "O 1.348 -0.778 14.467", "O 2.695 1.555 14.467", "Be -1.347 0.777 15.002", "Be 0.000 3.110 19.377", "Be 1.348 0.777 19.377", "Be 2.695 3.110 19.377", "O -1.347 0.777 16.655", "O 0.000 3.110 16.655", "O 1.348 0.777 16.655", "O 2.695 3.110 16.655", "Be -1.347 -0.778 17.190", "Be 0.000 1.555 17.190", "Be 1.348 -0.778 17.190", "Be 2.695 1.555 17.190", "O -1.347 -0.778 18.843", "O 0.000 1.555 18.843", "O 1.348 -0.778 18.843", "O 2.695 1.555 18.843", "Be -1.347 0.777 19.377", "Be 0.000 3.110 23.664", "Be 1.372 0.791 23.789", "Be 2.695 3.082 23.789", "O -1.347 0.777 21.020", "O 0.000 3.110 21.026", "O 1.348 0.777 21.020", "O 2.695 3.110 21.020", "Be -1.340 -0.774 21.565", "Be 0.000 1.547 21.565", "Be 1.341 -0.774 21.565", "Be 2.695 1.555 21.570", "O -1.342 -0.776 23.208", "O 0.000 1.550 23.208", "O 1.343 -0.776 23.208", "O 2.695 1.555 23.213", "Be -1.371 0.791 23.789", "Be 0.000 3.110 27.656", "Be 1.419 0.819 27.340", "Be 2.695 3.028 27.340", "O -1.304 0.753 25.419", "O 0.000 3.110 25.306", "O 1.305 0.753 25.419", "O 2.695 3.159 25.419", "Be -1.343 -0.776 25.714", "Be 0.000 1.550 25.714", "Be 1.344 -0.776 25.714", "Be 3.970 0.819 27.340", "O -1.362 -0.787 27.481", "O 0.000 1.573 27.481", "O 1.363 -0.787 27.481", "O 2.695 1.555 27.766"]}}, "notes_on_the_results": {"doubts": ["The narrow slab's relaxation reaches its held middle, whose bonds changed by up to 3.4% and whose forces reach 1.4 eV/Å. So a thicker slab may give a lower work.", "The narrow slab relaxed without the dipole correction, though its faces' levels differ by 3.5 eV. With it its ions would move a little, and those levels with them.", "The cut's two faces differ, and charge or a field can pass between them through so thin a slab. The work may then depend on its thickness. The rigid cut has no gap, as is usual for a polar cut, whose work may be much lower with a stepped cut in a larger cell than was searched.", "HSE06 ended with another total moment than r²SCAN's, so its value may be another state's."]}, "run_times": ["r²SCAN relaxation of the crystal, in VASP (4 atoms): 136 s on 16 vCPUs (AMD EPYC).", "a search of cuts and their faces on the learned potential PET-MAD (20 atoms): 188 s on 16 vCPUs (AMD EPYC).", "r²SCAN relaxation of a slab, in VASP, 2 runs (20 atoms): 342 to 935 s each on 16 vCPUs (AMD EPYC).", "r²SCAN relaxation of a slab, from a shake, in VASP (20 atoms): 1,523 s on 16 vCPUs (AMD EPYC).", "r²SCAN single point of the closed cell, in VASP, 2 runs (20 atoms): 34 to 126 s each on 16 vCPUs (AMD EPYC).", "r²SCAN single point of a slab, in VASP, 3 runs (20 atoms): 408 to 672 s each on 16 vCPUs (AMD EPYC).", "r²SCAN single point of a partly opened cut, in VASP, 10 runs (20 atoms): 101 to 1,516 s each on 16 vCPUs (AMD EPYC, Intel Xeon).", "PBEsol relaxation of the crystal, in VASP (4 atoms): 19 s on 16 vCPUs (AMD EPYC).", "PBEsol single point of the closed cell, in VASP (20 atoms): 39 s on 16 vCPUs (AMD EPYC).", "PBEsol single point of a slab, in VASP, 3 runs (20 atoms): 302 to 1,108 s each on 16 vCPUs (AMD EPYC).", "PBEsol single point of a partly opened cut, in VASP (20 atoms): 89 s on 16 vCPUs (AMD EPYC).", "r²SCAN+rVV10 single point of the closed cell, in VASP (20 atoms): 89 s on 16 vCPUs (AMD EPYC).", "r²SCAN+rVV10 single point of a slab, in VASP, 2 runs (20 atoms): 657 to 2,832 s each on 16 vCPUs (AMD EPYC).", "r²SCAN+rVV10 single point of a partly opened cut, in VASP (20 atoms): 125 s on 16 vCPUs (AMD EPYC).", "HSE06 single point of the closed cell, in VASP (20 atoms): 513 s on 32 vCPUs (AMD EPYC).", "HSE06 single point of a slab, in VASP, 3 runs (20 to 80 atoms): 2,986 to 11,638 s each on 32 vCPUs (AMD EPYC).", "a search of faces in a wider cell on the learned potential PET-MAD, 4 runs (40 to 80 atoms): 1,708 to 12,176 s each on 16 vCPUs (AMD EPYC).", "r²SCAN relaxation of a slab, in VASP, 7 runs (40 to 80 atoms): 1,396 to 5,134 s each on 32 vCPUs (AMD EPYC, Intel Xeon).", "r²SCAN relaxation of a slab, from a shake, in VASP, 2 runs (40 to 80 atoms): 1,848 to 6,105 s each on 32 vCPUs (AMD EPYC, Intel Xeon).", "r²SCAN trial of moments, in VASP (40 atoms): 5,381 s on 32 vCPUs (AMD EPYC).", "r²SCAN single point of a slab, in VASP, 5 runs (80 atoms): 214 to 4,359 s each on 32 vCPUs (AMD EPYC, Intel Xeon).", "PBEsol single point of a slab, in VASP, 2 runs (80 atoms): 550 to 2,367 s each on 32 vCPUs (AMD EPYC, Intel Xeon).", "r²SCAN+rVV10 single point of a slab, in VASP, 2 runs (80 atoms): 782 to 3,324 s each on 32 vCPUs (AMD EPYC).", "r²SCAN phonons and stiffness of the unstrained crystal, in VASP (32 atoms): 719 s on 32 vCPUs (Intel Xeon)."]}